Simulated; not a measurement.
{"formula": "Zr6AsSe2", "space_group": "Pnnm", "property": "Bader charges", "method": {"name": "r²SCAN, with Bader's analysis of the density", "program": "our DFT code", "known_error": "In our tests on over 100 crystals, our DFT code's and VASP's mean charges of an element differed by 0.01 e in the median, and by about 0.3 e at most, in perchlorates, where our DFT code's match a calculation with all the electrons."}, "notes": ["Sites are numbered by element in the order of the structure's list, and are given only where an element's atoms differ by 0.05 e or more.", "A Bader charge is not an oxidation state: in a salt it's usually smaller, and in an alloy it also counts how the atoms share the space.", "Our own script averages the atoms' charges, and gives any maximum of the density on a bond between two like atoms of a non-metal or metalloid to those atoms.", "Electrons between the atoms, as in an electride, count as an atom's unless the density has a maximum there."], "structure": {"cell": {"a": 12.669, "b": 15.658, "c": 3.684}, "sites": [["Zr", "4g", 0.0301, 0.1093, 0], ["Zr", "4g", 0.0864, 0.5782, 0], ["Zr", "4g", 0.3078, 0.7062, 0], ["Zr", "4g", 0.3464, 0.4803, 0], ["Zr", "4g", 0.3813, 0.923, 0], ["Zr", "4g", 0.4115, 0.2434, 0], ["As", "4g", 0.255, 0.0865, 0], ["Se", "4g", 0.0689, 0.2928, 0], ["Se", "4g", 0.1861, 0.8499, 0]], "relaxed_in": "r²SCAN", "starting_structure": "a guess, made by putting other elements into another crystal's structure, and relaxing or resizing it with learned potentials"}, "values": {"mean_charges_e": {"Zr": 0.83, "As": -1.89, "Se": -1.55}, "charges_of_unlike_sites_e": {"Zr1": 0.59, "Zr2": 0.59, "Zr3": 1.1, "Zr4": 0.94, "Zr5": 0.81, "Zr6": 0.96}, "mean_basin_volumes_Å3": {"Zr": 18.5, "As": 24.0, "Se": 23.9}}, "ground_state": {"method": "r²SCAN", "program": "our DFT code", "energy_above_hull_meV_per_atom": 0, "magnetic_order": "none"}, "run_times": {"this_property": ["Our DFT code, r²SCAN single point with Bader charges (36 atoms, 120 k-points): 2.3 min on 16 vCPUs (Intel Xeon)."]}}